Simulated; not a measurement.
{"film": "amorphous In–Ga–Zn oxide (In:Ga:Zn = 1:2:1)", "defect": "one F in place of an O", "method": "Plane-wave PAW DFT in our DFT code, at the one k-point (¼, ¼, ¼) and at the film's own fixed lattice. r²SCAN found the structures, with the middle of a smooth cutoff at 330 eV in the searches and then at 540 eV. HSE06, DD-PBE0 and HISS are single points at those structures, at 510 eV. DD-PBE0 has 1/ε∞ = 0.287 of exact exchange, by the film's calculated ε∞, and HISS is a double range-separated hybrid. An even number of electrons was relaxed without spin, and then tested for a lower magnetic state in r²SCAN, but not in the hybrids. \"HSE06, relaxed\" is no single point, but has each structure converged again in HSE06. At each charge DFT relaxed starting structures about the site. Where a first round of those gave a form of the wanted sort, with an even number of electrons, a learned potential proposed more. The lowest form of that sort was taken, which needn't be the lowest in the cell. Where hops were searched, it then settled, step by step, into any lower minimum that it reaches with its charge kept, either over less than 0.2 eV or, if that minimum is no hop away, by a way no higher than its lowest hop. The film wasn't annealed about it. At +1 it's the ion F⁻ at the chosen O's site, or within 2.5 Å of it. At −1, r²SCAN searched for a form that traps two further electrons on metals, of which one lies within 4.2 Å of that site or of the ion. Where there is none, or the level (+1/−1) lies over the conduction edge, it's a shallow donor as far as this search shows, and any such trap is at most metastable. Its starts had the ion at or beside its site, so that form and level are for an ion that has had no time to diffuse away. Parting into a neutral vacancy and a distant ion is often lower, and is estimated apart, where both were calculated. That adds the vacancy's formation energy to that of the added ion that is its cell's lowest in r²SCAN, with no interaction or barrier. Charge 0 wasn't searched, since all three traps of one electron that we tested gave it to the band in a larger cell. A hop moves the defect by over 1.5 Å, or changes which anions are bonded to each other. It keeps its charge all the way, and in r²SCAN has a barrier back of at least 0.15 eV. Ways on which the charge leaves for a band weren't aimed at, and don't count. A move of under 2.5 Å counts only if the ion both loses a metal and gains one. Changing places with an O was hardly searched. A hop may only cross the void that it's in, and leaving that can take several times as much, so the lowest doesn't show how mobile it is. Its hops were aimed at places between the film's atoms. Most leave its own site vacant, though an O may move in. Those by way of a second vacancy, which may be far lower, weren't searched. A hop's barrier is r²SCAN's highest saddle over the start, with no zero-point energy or correction for images. Where it has several, those within 0.1 eV of that one were tested too, and some lower ones, as where its prefactor is large. Its rate adds the waiting time over any of them that lengthens the wait by a quarter or more in some method. An untested one may still be the slowest. A rate is along that one way, and counts no time in any minimum but the start. A hop's end may fall further. A single hop may be undone, so these aren't the activation energies of diffusion. Rates are from harmonic transition-state theory with quantum modes and no thermal expansion, times Skodje and Truhlar's tunnelling factor for a parabolic barrier. A prefactor is one saddle's rate divided by exp(−barrier/kT), so it includes the zero-point energy, which the barrier leaves out. Every method's rate has r²SCAN's prefactor, in which any other mode within 15 cm⁻¹ of zero counts as 15. A hop is a site's lowest of its sort in r²SCAN, even where the defect would sooner ionise. A site has no value where none of that sort was converged, and may have none where its search suggests a lower one, so those that have one needn't be typical. Nor has it one in a method in which the hop is shallow, with a filled level at its start or a counted saddle over the conduction edge or within 0.3 eV of it. Of a site's hops that end with the same sort of bonds among anions, only the lowest counts, and none does where a lower way was left unjoined. Two sites that lead to one form and hop count once. Each quantity is over the sites that have it in all the methods shown, if there are at least four, and a method that lacks over a fifth of its sites isn't shown. Any groups are by the metals about the defect's anion at the start.", "film's_making": "The film is modelled by 8 cubic, periodic and stoichiometric cells of 171 atoms, with no surface and no hydrogen of their own. A learned potential cooled each from a melt, at 10 K/ps from 1,900 to 700 K, at no pressure. r²SCAN relaxed the cells to zero pressure, though a cube keeps a shear stress of about 1 GPa, and aged them: it put a vacancy (neutral, and +2) or a proton at each O, or a hydride beside each metal atom, relaxed, undid that and relaxed again, and kept any form that was over 0.04 eV lower with no O–O or metal–metal bond. A wider search can still find lower ones. A sputtered or ALD film isn't made so, and its structure may differ.", "known_errors": {"hops": "At 14 sites of seven such defects in two compositions, r²SCAN's search was repeated with about twice the starts and paths. Two, of F and Cl in an O's place, found lower starts and hadn't ended. Of the others' 14 lowest barriers, eight stayed within 0.05 eV, and six fell, by 3 to 23%, so a lower hop is often missed. Converged again in cells four times as large, in r²SCAN at the lower cutoff, 13 barriers moved by 0.06 eV (root mean square; 4% of their mean), and one of them by about 20%. Another, which moves 26 atoms, didn't converge there. At the same structures, 94 r²SCAN barriers, none of them O₂'s, differed in VASP by 0.05 eV (root mean square; 4% of their mean), and the oxide ion's by 9%. Against the RPA at the same structures, 131 barriers of F, Cl, N₂ and the oxide ion differed by 8% in r²SCAN, 4% in HSE06, 5% in DD-PBE0 and 14% in HISS (root mean squares, over their mean of 1.3 eV). These defects' prefactors weren't tested, and nor was the harmonic approximation."}, "lab_check": {"hops": "We know of no measured barrier or rate that is surely this defect's, so these values are unchecked."}, "density_g/cm³": 5.66, "sites": "16 in 8 cells, each an O that was chosen at random, apart from its cell's others", "of_which_are_in_a_lower_form_of_their_cell,_to_which_the_defect_led,_and_needn't_be_typical": 2, "sites_at_which_a_hop_was_found,_by_charge": {"+1": 16}, "the barrier of the lowest hop found at charge +1 (F moves to another place), in eV": {"sites": 14, "mean": {"r²SCAN": 1.74, "HSE06": 1.8, "DD-PBE0": 1.83, "HISS": 1.94, "HSE06, relaxed": 1.8}, "standard_deviation": {"r²SCAN": 0.4, "HSE06": 0.41, "DD-PBE0": 0.4, "HISS": 0.38, "HSE06, relaxed": 0.41}, "least": {"r²SCAN": 1.19, "HSE06": 1.17, "DD-PBE0": 1.19, "HISS": 1.3, "HSE06, relaxed": 1.16}, "most": {"r²SCAN": 2.62, "HSE06": 2.65, "DD-PBE0": 2.65, "HISS": 2.67, "HSE06, relaxed": 2.66}}, "log10 of the rate per second of the lowest hop found at charge +1 (F moves to another place), at 100 °C": {"sites": 14, "mean": {"r²SCAN": -10.1, "HSE06": -10.9, "DD-PBE0": -11.3, "HISS": -12.9, "HSE06, relaxed": -10.9}, "standard_deviation": {"r²SCAN": 5.8, "HSE06": 5.8, "DD-PBE0": 5.7, "HISS": 5.4, "HSE06, relaxed": 5.9}}, "log10 of the rate per second of the lowest hop found at charge +1 (F moves to another place), at 250 °C": {"sites": 14, "mean": {"r²SCAN": -3.4, "HSE06": -4.0, "DD-PBE0": -4.3, "HISS": -5.4, "HSE06, relaxed": -4.0}, "standard_deviation": {"r²SCAN": 4.2, "HSE06": 4.2, "DD-PBE0": 4.1, "HISS": 4.0, "HSE06, relaxed": 4.3}}, "log10 of the rate per second of the lowest hop found at charge +1 (F moves to another place), at 400 °C": {"sites": 14, "mean": {"r²SCAN": 0.3, "HSE06": -0.2, "DD-PBE0": -0.4, "HISS": -1.2, "HSE06, relaxed": -0.2}, "standard_deviation": {"r²SCAN": 3.4, "HSE06": 3.4, "DD-PBE0": 3.3, "HISS": 3.1, "HSE06, relaxed": 3.4}}}